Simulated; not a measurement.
{"series": "Wet etching by HF with H₃O⁺, with 3 further water molecules: Si–H, with OH or GeH₃ on the centre", "what_changes": "the number of GeH₃ groups on the centre", "about": "These values are gathered from the members' own records, and the series may have further members that aren't given here. A pair of members is compared in the methods that have both. The methods disagree on it if two put it in opposite orders, each by more than any stated margin, and it's otherwise too close to tell if one is within that margin. Signs are counted likewise. A percentage is null where the mean size is within the margin. Agreement between methods doesn't show that they're right.", "quantities": [{"quantity": "the free-energy barrier at 25 °C, in kJ/mol, as the largest rise from the separate reactants, their complex or an intermediate", "methods_and_checks": ["Each cluster is a free molecule, whose name gives the bond that breaks after a dash, or as atoms 1 and 2 of its SMILES, and one step's rate isn't a film's etch rate. The functionals' values are def2-TZVPD single points by PySCF 2.15.1, in SMD water unless another continuum is named, on B3LYP-D4's structures, which a learned potential proposed, and with B3LYP-D4's vibrations. Any CCSD(T) is Psi4 1.11's DLPNO, with MP2's correction to the basis limit and ωB97M-V's solvation. The separate reactants are the cluster alone, and the etchant with its waters, each at 1 mol/L but for water, which is pure. Every method's barrier is along the path whose top is the lowest found by ωB97M-V, though it may start from a minimum beside that path, and every method's highest free energy is on that same path, which needn't be the lowest by the other methods. These calculations missed their check against measurements. ωB97M-V's barriers are 13 kJ/mol (17%) off on average for molecules in water, and order 49 of 53 clearly different pairs rightly, but its differences are about as far off as the measured ones are large. Against films' etch rates it's 27 kJ/mol (30%) off for Si, Ge and their compounds, and 44 (54%) too low for metals' oxides. It orders only 24 of 35 clear pairs of films rightly, and wrongly makes nitride faster than silica in dilute HF, and Ge slower than Si in H₂O₂.", "The etchant's parts start together, and the cost of bringing them together from a dilute bath is left out."], "members": [{"member": "Si(OH)₃–H", "note": "Associative. Its zero leaves out the coming together of HF and H₃O⁺ from a dilute bath, whose free energy is +21 kJ/mol by ωB97M-V at 1 mol/L, from three waters round each.", "ωB97M-V": 72.9, "PBE0-D3(BJ)": 69.8, "r²SCAN-D4": 59.9, "LC-ωPBE-D3(BJ)": 77.5, "CCSD(T)": 77.3, "ωB97M-V in C-PCM": 75.4}, {"member": "Si(GeH₃)₃–H", "note": "Direct. Its zero leaves out the coming together of HF and H₃O⁺ from a dilute bath, whose free energy is +21 kJ/mol by ωB97M-V at 1 mol/L, from three waters round each.", "ωB97M-V": 108.8, "PBE0-D3(BJ)": 108.6, "r²SCAN-D4": 99.2, "LC-ωPBE-D3(BJ)": 111.8, "ωB97M-V in C-PCM": 128.2}], "agreement": {"margin": 4.0, "all methods": {"on_each_member's_sign": {"agree": 2, "disagree": 0}, "on_each_pair's_order": {"agree": 1, "disagree": 0}}, "PBE0-D3(BJ) against ωB97M-V": {"on_each_member's_sign": {"agree": 2, "disagree": 0}, "on_each_pair's_order": {"agree": 1, "disagree": 0}, "mean_difference": -1.65, "mean_absolute_difference_as_percent_of_the_mean_size": 1.8, "mean_absolute_difference_in_changes_between_members_as_percent_of_their_mean_size": 8.1}, "r²SCAN-D4 against ωB97M-V": {"on_each_member's_sign": {"agree": 2, "disagree": 0}, "on_each_pair's_order": {"agree": 1, "disagree": 0}, "mean_difference": -11.3, "mean_absolute_difference_as_percent_of_the_mean_size": 12.4, "mean_absolute_difference_in_changes_between_members_as_percent_of_their_mean_size": 9.5}, "LC-ωPBE-D3(BJ) against ωB97M-V": {"on_each_member's_sign": {"agree": 2, "disagree": 0}, "on_each_pair's_order": {"agree": 1, "disagree": 0}, "mean_difference": 3.8, "mean_absolute_difference_as_percent_of_the_mean_size": 4.2, "mean_absolute_difference_in_changes_between_members_as_percent_of_their_mean_size": 4.5}, "ωB97M-V in C-PCM against ωB97M-V": {"on_each_member's_sign": {"agree": 2, "disagree": 0}, "on_each_pair's_order": {"agree": 1, "disagree": 0}, "mean_difference": 10.9, "mean_absolute_difference_as_percent_of_the_mean_size": 12.1, "mean_absolute_difference_in_changes_between_members_as_percent_of_their_mean_size": 47.1}}}, {"quantity": "the path's highest free energy above the separate reactants at 25 °C, in kJ/mol", "methods_and_checks": ["Each cluster is a free molecule, whose name gives the bond that breaks after a dash, or as atoms 1 and 2 of its SMILES, and one step's rate isn't a film's etch rate. The functionals' values are def2-TZVPD single points by PySCF 2.15.1, in SMD water unless another continuum is named, on B3LYP-D4's structures, which a learned potential proposed, and with B3LYP-D4's vibrations. Any CCSD(T) is Psi4 1.11's DLPNO, with MP2's correction to the basis limit and ωB97M-V's solvation. The separate reactants are the cluster alone, and the etchant with its waters, each at 1 mol/L but for water, which is pure. Every method's barrier is along the path whose top is the lowest found by ωB97M-V, though it may start from a minimum beside that path, and every method's highest free energy is on that same path, which needn't be the lowest by the other methods. These calculations missed their check against measurements. ωB97M-V's barriers are 13 kJ/mol (17%) off on average for molecules in water, and order 49 of 53 clearly different pairs rightly, but its differences are about as far off as the measured ones are large. Against films' etch rates it's 27 kJ/mol (30%) off for Si, Ge and their compounds, and 44 (54%) too low for metals' oxides. It orders only 24 of 35 clear pairs of films rightly, and wrongly makes nitride faster than silica in dilute HF, and Ge slower than Si in H₂O₂.", "The etchant's parts start together, and the cost of bringing them together from a dilute bath is left out."], "members": [{"member": "Si(OH)₃–H", "ωB97M-V": 72.9, "PBE0-D3(BJ)": 69.8, "r²SCAN-D4": 59.9, "LC-ωPBE-D3(BJ)": 77.5, "CCSD(T)": 77.3, "ωB97M-V in C-PCM": 75.4}, {"member": "Si(GeH₃)₃–H", "ωB97M-V": 108.8, "PBE0-D3(BJ)": 108.6, "r²SCAN-D4": 99.2, "LC-ωPBE-D3(BJ)": 111.8, "ωB97M-V in C-PCM": 128.2}], "agreement": {"margin": 4.0, "all methods": {"on_each_member's_sign": {"agree": 2, "disagree": 0}, "on_each_pair's_order": {"agree": 1, "disagree": 0}}, "PBE0-D3(BJ) against ωB97M-V": {"on_each_member's_sign": {"agree": 2, "disagree": 0}, "on_each_pair's_order": {"agree": 1, "disagree": 0}, "mean_difference": -1.65, "mean_absolute_difference_as_percent_of_the_mean_size": 1.8, "mean_absolute_difference_in_changes_between_members_as_percent_of_their_mean_size": 8.1}, "r²SCAN-D4 against ωB97M-V": {"on_each_member's_sign": {"agree": 2, "disagree": 0}, "on_each_pair's_order": {"agree": 1, "disagree": 0}, "mean_difference": -11.3, "mean_absolute_difference_as_percent_of_the_mean_size": 12.4, "mean_absolute_difference_in_changes_between_members_as_percent_of_their_mean_size": 9.5}, "LC-ωPBE-D3(BJ) against ωB97M-V": {"on_each_member's_sign": {"agree": 2, "disagree": 0}, "on_each_pair's_order": {"agree": 1, "disagree": 0}, "mean_difference": 3.8, "mean_absolute_difference_as_percent_of_the_mean_size": 4.2, "mean_absolute_difference_in_changes_between_members_as_percent_of_their_mean_size": 4.5}, "ωB97M-V in C-PCM against ωB97M-V": {"on_each_member's_sign": {"agree": 2, "disagree": 0}, "on_each_pair's_order": {"agree": 1, "disagree": 0}, "mean_difference": 10.9, "mean_absolute_difference_as_percent_of_the_mean_size": 12.1, "mean_absolute_difference_in_changes_between_members_as_percent_of_their_mean_size": 47.1}}}]}